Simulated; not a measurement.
{"material": "I-42d CaGeN₂(001) on F-43m AlP(100)", "family": "junctions of semiconductors and insulators", "design": {"substrate": "AlP", "film": "CaGeN2", "fit": 1}, "method": "One abrupt interface between two stoichiometric slabs in vacuum, at 0 K, with the film strained to the substrate. Indices are on the axes of each space group's standard setting. Each crystal was relaxed beforehand in r²SCAN+rVV10 in VASP. The learned potential PET-MAD ranked its faces and endings, and with D3 chose the arrangement, and but for magnetic metals and some other magnets set the film's thinning and inner displacements and each slab's far face, which DFT holds as they are. r²SCAN+rVV10 in our DFT code (PAW, 480 eV, dipole correction) relaxed up to 6 Å on each side of the interface, and the same atoms of each slab alone, for up to three pairs of endings. The values are those of the pair with the highest work of separation less the cost of its two cuts, which is the potential's less what the bare slabs gain in DFT. Band edges are those of the unstrained bulk crystals in HSE06, plus any spin–orbit shift from r²SCAN in VASP, lined up by the atoms' potentials in each slab's middle, and followed to the interface along any field there.", "check_against_measurements": {"summary": "The valence offsets were compared with published measurements on 103 pairs, whatever face was measured, and the conduction offsets on 40, many of them derived from measured gaps. They were 0.91 and 0.93 eV off (root mean square). Half of the valence offsets were within 0.38 eV, but 19 missed by over 1 eV, and the worst by 3.9 eV. Sorted afterwards, those with a face that is said to be made neutral by a partly filled plane, or with a warning of a field, did no better than predicting no change, and those with a gap of over 6 eV were about 1.2 eV off. The work and the dipole are unchecked. About a fifth of the library was added after this comparison: most of its magnets, ordered alloys and semimetals, every crystal of over 24 atoms, and those with Pr, Nd or a noble gas.", "properties": {"valence offset": {"bar": "missed, with a mean error in a change of 0.92 eV, against a bar of 0.35 and 1.76 for predicting no change", "least_change_taken_as_resolved": "0.95 eV"}, "conduction offset": {"bar": "missed, with a mean error in a change of 0.70 eV, against a bar of 0.35 and 1.42 for predicting no change", "least_change_taken_as_resolved": "0.95 eV"}}}, "known_limit": "Our DFT code often warns that a k-mesh, which is shifted off Γ, lacks the crystal's symmetry. For 107 bulk crystals with that warning, the HSE06 gaps were within 0.1 eV of VASP's. Its effect on the slabs is untested.", "warnings": ["Nothing tests how far the two crystals would react in time, or whether this interface could be grown. Other faces, endings or oxygen contents can give very different values."], "caution": "Some of these results are doubtful; see the notes after them.", "substrate": {"formula": "AlP", "space_group": "F-43m", "lattice_lengths_A": [5.464, 5.464, 5.464], "face": "(100)", "cells_in_the_ending": 2, "outer_planes_before_relaxing": "P, Al₂ at 1.4 Å, P₂ at 2.7 Å", "on_the_relaxed_bare_face": "each element's outermost atom lies at a depth of 0.0 Å for P and 1.7 Å for Al", "hse06_gap_eV": 2.27, "r2scan_rvv10_gap_without_spin_orbit_coupling_eV": 1.86, "spin_orbit_coupling_included": false, "bare_ionisation_energy_eV": 7.37, "bare_electron_affinity_eV": 5.11}, "film": {"formula": "CaGeN2", "space_group": "I-42d", "lattice_lengths_A": [5.435, 5.435, 7.067], "face": "(001)", "cells_in_the_ending": 1, "outer_planes_before_relaxing": "N, CaGe at 0.9 Å, N₂ at 1.8 Å, CaGe at 2.7 Å (the cut goes through a plane of N₂, and leaves it partly filled, with N)", "on_the_relaxed_bare_face": "each element's outermost atom lies at a depth of 0.0 Å for N, 0.4 Å for Ca and 0.6 Å for Ge", "note": "The lattice lengths are the unstrained crystal's, and the bare levels the strained film's.", "hse06_gap_eV": 4.01, "r2scan_rvv10_gap_without_spin_orbit_coupling_eV": 3.28, "spin_orbit_coupling_included": true, "bare_ionisation_energy_eV": 5.33, "bare_electron_affinity_eV": 1.32}, "fit": "1 cell of CaGeN₂(001) on 2 of AlP(100), with [010] along [001], in 29.9 Å² and 72 atoms; the film is strained by +0.5% and +0.5% in the plane and −0.7% along its normal", "values": {"valence_offset_eV": -0.74, "conduction_offset_eV": 1.0, "work_of_separation_J_per_m2": 3.64, "shortest_distance_across_A": 1.92, "interface_dipole_eV": -2.79, "alignment": "straddling (type I), with the lower conduction edge in AlP and the higher valence edge in AlP"}, "standard_errors": {}, "definitions": {"valence_offset_eV": "The film's valence edge less the substrate's.", "conduction_offset_eV": "The film's conduction edge less the substrate's.", "work_of_separation_J_per_m2": "The energy to part the interface into two relaxed slabs, with the film still strained.", "shortest_distance_across_A": "The shortest distance between an atom of the substrate and one of the film.", "interface_dipole_eV": "How far joining raises the film's levels against the substrate's, from where a common vacuum level puts them."}, "search": ["the learned potential PET-MAD, with D3's dispersion, relaxed 32 placings of 2 pairs of endings, and has a work of separation of 3.48 J/m² for this one", "AlP(100) is made neutral by a partly filled outer plane, and ends, before relaxing and in 2 cells of its face, in P, Al₂ at 1.4 Å, P₂ at 2.7 Å", "CaGeN₂ ends, before relaxing and in one cell of its face, in N, CaGe at 0.9 Å, N₂ at 1.8 Å, CaGe at 2.7 Å (the cut goes through a plane of N₂, and leaves it partly filled, with N)"], "other_endings": ["in the same DFT with AlP ending in Al, P₂ at 1.4 Å, Al₂ at 2.7 Å, which ranks 1.13 J/m² behind: valence offset −0.44 eV, conduction offset +1.31 eV, dipole −1.22 eV and work of separation 2.21 J/m², with a bare ionisation energy of 6.11 eV for AlP and N–Al nearest across (its joined cell's furthest atom, of Al, moved 0.80 Å; less sure, for a rearranged bare slab)"], "bonding": "shortest distance across 1.92 Å (N–Al, the film's atom first); contacts within 1.17 times their covalent radii and 0.7 Å of both atoms' shortest: N–Al 6.7 per nm² at 1.92–1.96 Å, Ge–P 3.3 per nm² at 2.26 Å, Ca–P 3.3 per nm² at 2.67 Å", "structure": {"cell_A": [[3.863, 3.863, 0.0], [-3.863, 3.863, 0.0], [0.0, 0.0, 51.84]], "symbols": "P Al Al P P Al Al P P Al Al P P Al Al P P Al Al P P Al Al P P Al Al P N Ca Ge N N Ca Ge N N Ca Ge N N Ca Ge N N Ca Ge N N Ca Ge N N Ca Ge N N Ca Ge N N Ca Ge N N Ca Ge N N Ca Ge N", "substrate_atoms": 28, "positions_from_the_learned_potential_A": [[-1.93, 3.85, 6.77], [-3.37, 3.86, 8.46], [-0.5, 3.87, 8.47], [-0.0, 5.8, 9.74], [0.0, 1.93, 9.74], [1.93, 1.96, 11.12], [1.93, 5.76, 11.11], [-1.93, 3.86, 12.46], [1.93, 3.86, 12.49], [-3.86, 3.86, 13.84], [0.0, 3.86, 13.84], [0.0, 5.8, 15.2], [0.0, 1.93, 15.2], [1.93, 1.93, 16.57], [-1.93, 1.93, 16.57], [-1.93, 3.86, 17.93], [1.93, 3.86, 17.93], [-3.86, 3.86, 19.3], [0.0, 3.86, 19.3], [0.02, 5.8, 20.69], [-0.02, 1.93, 20.63], [1.89, 1.93, 21.98], [-1.89, 1.93, 22.06], [-1.9, 3.91, 23.38], [1.92, 3.81, 23.37], [0.02, 7.49, 24.67], [0.02, 4.13, 24.77], [-0.23, 1.85, 25.82], [2.58, 4.0, 45.07], [1.71, 5.97, 44.67], [1.87, 2.56, 44.41], [-0.54, 5.58, 43.62], [0.18, 2.4, 43.69], [-0.22, 0.24, 42.77], [-0.22, 3.98, 42.76], [-1.86, 3.62, 41.95], [1.36, 4.26, 41.8], [1.75, 2.04, 40.99], [1.71, 5.9, 40.99], [-0.5, 1.73, 40.15], [0.12, 6.22, 40.09], [-0.19, 3.99, 39.24], [3.67, 3.99, 39.24], [2.05, 3.68, 38.37], [-2.43, 4.29, 38.37], [1.74, 5.92, 37.49], [1.74, 2.05, 37.49], [-0.5, 5.61, 36.61], [0.11, 2.36, 36.62], [3.67, 3.99, 35.74], [-0.19, 3.99, 35.74], [-1.82, 3.68, 34.86], [1.43, 4.29, 34.86], [1.74, 2.05, 33.98], [1.74, 5.92, 33.98], [-0.5, 1.74, 33.11], [0.11, 6.23, 33.11], [-0.19, 3.99, 32.23], [3.67, 3.99, 32.23], [2.06, 3.7, 31.33], [-2.44, 4.31, 31.33], [1.65, 5.93, 30.39], [1.72, 2.08, 30.48], [-0.62, 5.64, 29.44], [0.05, 2.44, 29.73], [-0.19, 0.26, 28.85], [-0.24, 3.93, 28.69], [-1.95, 3.57, 27.9], [1.44, 4.33, 27.93], [-1.79, 5.92, 27.15], [1.65, 5.86, 26.88], [0.14, 5.86, 25.7]], "relaxed_positions_A": [[-1.93, 3.85, 6.77], [-3.37, 3.86, 8.46], [-0.5, 3.87, 8.47], [-0.0, 5.8, 9.74], [0.0, 1.93, 9.74], [1.93, 1.96, 11.12], [1.93, 5.76, 11.11], [-1.93, 3.86, 12.46], [1.93, 3.86, 12.49], [-3.86, 3.86, 13.84], [0.0, 3.86, 13.84], [0.0, 5.8, 15.2], [0.0, 1.93, 15.2], [1.93, 1.93, 16.57], [-1.93, 1.93, 16.57], [-1.93, 3.86, 17.93], [1.93, 3.86, 17.93], [-3.86, 3.86, 19.3], [0.0, 3.86, 19.3], [0.02, 5.8, 20.7], [-0.02, 1.93, 20.64], [1.89, 1.93, 21.99], [-1.89, 1.93, 22.07], [-1.89, 3.91, 23.4], [1.92, 3.81, 23.39], [0.02, 7.48, 24.69], [0.02, 4.14, 24.79], [-0.24, 1.86, 25.82], [2.58, 4.0, 45.07], [1.71, 5.97, 44.68], [1.88, 2.56, 44.41], [-0.54, 5.58, 43.62], [0.19, 2.41, 43.69], [-0.21, 0.24, 42.77], [-0.22, 3.98, 42.76], [-1.85, 3.62, 41.95], [1.36, 4.26, 41.8], [1.76, 2.04, 41.0], [1.71, 5.91, 41.0], [-0.5, 1.74, 40.15], [0.12, 6.22, 40.09], [-0.19, 3.99, 39.25], [3.67, 3.99, 39.24], [2.05, 3.68, 38.37], [-2.43, 4.3, 38.37], [1.74, 5.92, 37.49], [1.74, 2.06, 37.49], [-0.5, 5.61, 36.62], [0.12, 2.37, 36.62], [3.67, 3.99, 35.74], [-0.19, 3.99, 35.74], [-1.81, 3.68, 34.86], [1.43, 4.3, 34.86], [1.74, 2.06, 33.98], [1.74, 5.92, 33.98], [-0.5, 1.75, 33.11], [0.12, 6.23, 33.11], [-0.19, 3.99, 32.23], [3.67, 3.99, 32.23], [2.07, 3.7, 31.34], [-2.44, 4.31, 31.33], [1.65, 5.94, 30.38], [1.72, 2.09, 30.48], [-0.61, 5.64, 29.44], [0.05, 2.44, 29.74], [-0.2, 0.26, 28.86], [-0.24, 3.93, 28.69], [-1.96, 3.57, 27.92], [1.44, 4.32, 27.95], [-1.8, 5.91, 27.17], [1.65, 5.86, 26.9], [0.13, 5.86, 25.72]], "largest_force_eV_per_A": 0.019}, "notes_on_the_results": {"warnings": ["Alone, the slab of AlP has states deep in its gap, as a face that isn't fully reconstructed does. Its bare levels, the dipole and the work may therefore be far from a real surface's, and so may the line-up where the crystals hardly bond.", "CaGeN₂'s bare levels, and so the dipole, are those of its partly filled plane, and may be far from a real surface's. So may the line-up, where the crystals hardly bond."]}, "run_times": ["structure search with the learned potential PET-MAD and D3 (72 atoms): 145 s on 16 vCPUs (AMD EPYC).", "r²SCAN+rVV10 potentials and edges of a bulk crystal in our DFT code, 2 runs (2 to 8 atoms): 5 to 12 s each on 16 vCPUs (AMD EPYC).", "HSE06 band edges of a bulk crystal in our DFT code, 2 runs (2 to 8 atoms): 4 to 9 s each on 16 vCPUs (AMD EPYC, Intel Xeon).", "r²SCAN+rVV10 relaxation of a slab in our DFT code, 5 runs (28 to 72 atoms): 22 to 163 s each on 16 vCPUs (AMD EPYC, Intel Xeon).", "r²SCAN+rVV10 single point of a slab in our DFT code, 5 runs (28 to 72 atoms): 7 to 123 s each on 16 vCPUs (AMD EPYC, Intel Xeon)."]}